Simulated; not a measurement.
{"property": "local vibrational modes of a defect", "host": "α-Al₂O₃", "formula": "Al2O3", "defect": "Si on a site of Al paired with an interstitial H", "symbol": "Si_Al–H_i", "charge": "0", "space_group_of_the_host": "R-3c", "series": ["Local modes of an interstitial H paired with another defect, in α-Al₂O₃", "Local modes of Si_Al–H_i in α-Al₂O₃, by charge", "Local modes of Si_Al–H_i(0) across hosts"], "method": "Every value is calculated by DFT, and not measured, in the plane-wave PAW program VASP 6.6.1, and is in the meta-GGA r²SCAN unless it's under another method's name. The cell has 80 sites, on the lattice of r²SCAN in our DFT code, with one mean-value k-point, a cutoff of 500 eV and the PAW files Al, H_GW, O_GW_new and Si. Each run began with a rough one in PBEsol. The form and spin that it starts from were the lowest at this charge in HSE06, in a search of many sites, shapes and spins in our DFT code, on an earlier build, in which this charge is stable for some Fermi levels. That leaves out states whose carrier spreads into the host's bands. Such a search misses a lower form in about 4% of cases. r²SCAN relaxed that start, and moved each light atom (H#2 and Si#1) by ±0.02 Å along three axes. The other force constants began as the perfect supercell's in r²SCAN, with guessed springs for new bonds. Those that a local mode needs were then calculated, by further moves along it, until at least 95% of it lay along calculated moves. That analysis is by our own code. To compare methods, the screened hybrid HSE06 and the GGAs PBEsol and RPBE were each set to relax the defect in that cell, and to move it there along the highest of those modes, up to three (only the highest of a degenerate set), allowing for a small change in their shape. All keep that one lattice. Each method's own would change its values. A stretch's anharmonic levels solve Schrödinger's equation on r²SCAN's curve along that mode alone. That leaves out its coupling to bends, rotation and the neighbours' own motion, which matters most for H between two atoms or in a strong hydrogen bond. There is no dispersion term, spin–orbit coupling, temperature or zero-point expansion of the lattice.", "lab_check": "For modes of H, r²SCAN passed a check against 43 measured lines, mostly stretches, in Si, Ge, III–V and II–VI compounds and oxides. Taking the anharmonic fundamental where one is given, it was 3.3% off on average and 12% at worst, and its changes between defects in one host were 15% off, with the right sign in all 61 that were over 3%. Ten of those stretches have only a harmonic value, which was 5% too high on average. With the same anharmonic shifts, HSE06 was about 4% off (mostly too high), PBEsol 6% (mostly too low) and RPBE 3%. For modes of heavier atoms, r²SCAN passed a check against 45 measured lines in semiconductors, with none in an oxide. It found no mode for one. Its harmonic values of the rest were 2.0% off on average and 9% at worst, and its changes between defects in one host were 8% off, with the right sign in 269 of the 270 that were over 3%. HSE06 was about 2% off, and PBEsol and RPBE 3 to 4% too low. Over both H and heavier atoms, 45 isotope shifts were 4.6% off. Most of the measured lines were read in abstracts, reviews and tables, and no mode in a gap of the host's bands was among them.", "known_error": "In 95 defects in oxides, nitrides and other crystals with wide gaps, a cell of about twice this size changed local modes by 0.5% on average and 2.6% at most, but for one that relaxed otherwise. A 2×2×2 k-mesh changed those of about 120 defects by 0.2% on average and 3% at most. Harder PAW files at 950 eV changed 115 defects' modes by 0.5% on average and 7% at most. Moving every atom changed three defects' by at most 0.2%. A mode near a band's edge can count as local in one cell and not in another, and one can be missed if it's weakly localised, above all in a gap, or if it lies mostly on a displaced neighbour. Under 1,000 cm⁻¹ HSE06's values, which come from its forces, are now and then rough. ", "definitions": "A local mode here lies outside the perfect crystal's phonon bands (over 1% above their top, or in a gap and 2.5% clear of them), and has at least 30% of its kinetic energy on the light atoms and their neighbours. The defect's other atoms may have modes of their own, which are given apart, and only where they were calculated and lie over 2% above the bands. The point group is that of the atoms within about 3 Å of the defect, to 0.05 Å. Modes that it makes degenerate are given as one, at their mean, since the cell's shape and its k-points can split them, and can lower the point group too. Wavenumbers are harmonic unless they're called anharmonic, and are for each element's commonest isotope. Whether a mode shows in infrared absorption or Raman scattering isn't calculated. A light atom's force constants and own wavenumbers are with every other atom held, along its three principal axes, and aren't lines of a spectrum. Its quartiles are those of the wavenumbers among which its kinetic energy along that axis is shared once all atoms move. Inside the host's bands these are rough, since they rest mostly on the perfect crystal's force constants, and are no sharp lines. A small v is a vacancy.", "notes": ["In the search r²SCAN preferred a somewhat different structure, so in r²SCAN this one may be metastable."], "structure_in_r²SCAN": {"shape": "One Si lies on a 6-fold site of Al, with 1 H at 1.39 Å and 5 O at 1.75 to 1.96 Å. One H lies between the sites, with 1 Si at 1.39 Å and 1 O at 1.76 Å. Those two atoms are 1.39 Å apart.", "point_group": "C1", "atoms_Å": {"Si#1": "0.000 0.000 0.000", "H#2": "0.412 -0.629 1.166", "O#3": "-0.594 1.077 -1.244", "O#4": "-1.641 -0.194 0.748", "O#5": "0.852 1.418 0.790", "O#6": "1.525 -0.194 -1.198", "O#7": "-0.582 -1.410 -1.238"}, "largest_force_left_eV/Å": 0.006}, "electrons_in_r²SCAN": {"net_spin_μB": 0, "least_gap_within_one_spin_at_the_k_point_eV": 5.37, "energies_of_other_net_spins_above_it_unrelaxed_eV": {"2 μB": 5.73}}, "top_of_the_host's_phonon_bands_in_r²SCAN": "877 cm⁻¹, from the force constants of a perfect cell of 190 sites. Those lack the long-range field of the longest longitudinal optical waves, which may lie higher, or in a gap. Without that field a gap among the optical bands can also close, and a mode in it then isn't listed.", "local_modes": [{"r²SCAN_wavenumber_cm⁻¹": 2769, "degeneracy": 1, "lies": "216% above the host's phonon bands", "motion": "It mainly stretches Si#1–H#2.", "shares_of_its_kinetic_energy": {"H#2": 0.97, "Si#1": 0.03}, "moves_for_a_longest_of_1": {"H#2": "0.35 -0.55 0.76"}, "changes_of_bonds_with_those_moves": {"Si#1–H#2": 1.02}, "direction_of_H#2's_move": "41° from the c axis", "isotopes_in_r²SCAN": [{"change": "D in place of H at H#2", "wavenumber_cm⁻¹": 1990, "shift_cm⁻¹": -778.8, "ratio_of_H's_to_D's": 1.391}, {"change": "³⁰Si in place of ²⁸Si at Si#1", "wavenumber_cm⁻¹": 2766, "shift_cm⁻¹": -2.7}], "anharmonic_in_r²SCAN": {"fundamental_cm⁻¹": 2713, "change_from_the_harmonic_%": -2.0, "first_overtone_cm⁻¹": 5371, "fundamental_with_D_cm⁻¹": 1961, "ratio_of_H's_to_D's": 1.383, "change_in_Si#1–H#2_in_Å_and_energy_in_eV": ["-0.282 1.683", "-0.141 0.340", "0.000 0.000", "0.141 0.230", "0.282 0.773", "0.423 1.476"], "notes": ["Of the terms that are left out, the neighbours' giving way to its mean pull would by itself lower it by roughly 1%."]}, "by_method_cm⁻¹": {"r²SCAN": 2769, "HSE06": 2782, "PBEsol": 2542, "RPBE": 2584}, "methods'_range_as_%_of_their_mean": 9.0}, {"r²SCAN_wavenumber_cm⁻¹": 1197, "degeneracy": 1, "lies": "37% above the host's phonon bands", "motion": "H#2 moves across its bond to Si#1: a bend, or wag.", "shares_of_its_kinetic_energy": {"H#2": 0.85, "O#5": 0.06, "Si#1": 0.03}, "moves_for_a_longest_of_1": {"H#2": "0.28 0.85 0.45", "O#5": "-0.01 -0.06 0.02"}, "changes_of_bonds_with_those_moves": {"Si#1–H#2": 0.11}, "direction_of_H#2's_move": "63° from the c axis", "isotopes_in_r²SCAN": [{"change": "D in place of H at H#2", "no_value": "It then mixes with other modes, or no longer counts as local."}, {"change": "³⁰Si in place of ²⁸Si at Si#1", "wavenumber_cm⁻¹": 1196, "shift_cm⁻¹": -1.1}], "by_method_cm⁻¹": {"r²SCAN": 1197, "HSE06": 1177, "PBEsol": 1186, "RPBE": 1249}, "methods'_range_as_%_of_their_mean": 6.0}, {"r²SCAN_wavenumber_cm⁻¹": 1174, "degeneracy": 1, "lies": "34% above the host's phonon bands", "motion": "H#2 moves across its bond to Si#1: a bend, or wag.", "shares_of_its_kinetic_energy": {"H#2": 0.85, "O#4": 0.06, "Si#1": 0.02}, "moves_for_a_longest_of_1": {"H#2": "-0.90 0.05 0.43", "O#4": "0.06 -0.02 0.01"}, "direction_of_H#2's_move": "65° from the c axis", "isotopes_in_r²SCAN": [{"change": "D in place of H at H#2", "wavenumber_cm⁻¹": 905, "shift_cm⁻¹": -269.2, "ratio_of_H's_to_D's": 1.297}, {"change": "³⁰Si in place of ²⁸Si at Si#1", "wavenumber_cm⁻¹": 1174, "shift_cm⁻¹": -0.9}], "by_method_cm⁻¹": {"r²SCAN": 1174, "HSE06": 1165, "PBEsol": 1137, "RPBE": 1197}, "methods'_range_as_%_of_their_mean": 5.1}], "light_atoms_in_r²SCAN": [{"atom": "H#2", "neighbours_Å": {"Si#1": 1.388}, "principal_axes": [{"axis": "-0.35 0.55 -0.75", "force_constant_eV/Å²": 27.6, "own_wavenumber_cm⁻¹": 2727, "quartiles_cm⁻¹": [2770, 2770, 2770]}, {"axis": "0.62 0.74 0.25", "force_constant_eV/Å²": 4.68, "own_wavenumber_cm⁻¹": 1124, "quartiles_cm⁻¹": [1170, 1200, 1200]}, {"axis": "0.70 -0.38 -0.61", "force_constant_eV/Å²": 4.43, "own_wavenumber_cm⁻¹": 1093, "quartiles_cm⁻¹": [1170, 1170, 1170]}], "harmonic_zero_point_energy_saved_by_D_meV": 87}, {"atom": "Si#1", "neighbours_Å": {"H#2": 1.388, "O#3": 1.75, "O#4": 1.814, "O#5": 1.833, "O#6": 1.949, "O#7": 1.965}, "principal_axes": [{"axis": "-0.30 0.53 -0.79", "force_constant_eV/Å²": 52.3, "own_wavenumber_cm⁻¹": 713, "quartiles_cm⁻¹": [290, 440, 620]}, {"axis": "0.79 0.60 0.10", "force_constant_eV/Å²": 18.5, "own_wavenumber_cm⁻¹": 424, "quartiles_cm⁻¹": [230, 330, 510]}, {"axis": "-0.53 0.60 0.60", "force_constant_eV/Å²": 16.8, "own_wavenumber_cm⁻¹": 405, "quartiles_cm⁻¹": [230, 300, 460]}]}], "bonds_by_method_Å": {"Si#1–H#2": {"r²SCAN": 1.388, "HSE06": 1.389, "PBEsol": 1.421, "RPBE": 1.412}}, "host_crystal": {"primitive_cell_Å": ["-4.7596 0.0000 0.0000", "2.3798 -4.1219 0.0000", "-2.3798 1.3740 4.3321"], "supercell_matrices": {"80 sites": [[-2, -2, 0], [-2, 0, 0], [0, 0, -2]]}}, "run_times": ["r²SCAN relaxation, force constants and local modes, in VASP, in the small cell (81 atoms): 2,133 s on 16 vCPUs (AMD EPYC).", "HSE06 relaxation and displacements, in VASP, in the small cell (81 atoms): 2,490 s on 16 vCPUs (AMD EPYC).", "PBEsol relaxation and displacements, in VASP, in the small cell (81 atoms): 244 s on 16 vCPUs (AMD EPYC).", "RPBE relaxation and displacements, in VASP, in the small cell (81 atoms): 237 s on 16 vCPUs (Intel Xeon).", "r²SCAN single point at another spin, in VASP, in the small cell (81 atoms): 119 s on 16 vCPUs (AMD EPYC)."]}